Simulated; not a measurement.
{"formula": "Zr9Ir7In14", "space_group": "Fm-3m", "property": "magnetic ground state among collinear orders", "method": {"name": "r²SCAN", "program": "dft", "known_error": "On metals with no moment on V to Ni or in an f shell in our tests, it told rightly whether a magnet has a net moment or is an antiferromagnet in 4 of 7, gave moments to 7 of 18 that have no magnetic order, and made weak magnets' moments several times too large. Its competing phases and elements may have used any of our builds. Put on one zero, their energies agreed within 0.13 meV per atom in nine of ten, but about one magnetic run in fifty ended in another state."}, "notes": ["The moments are spins alone, and a site's is that within a sphere whose radius is about 0.4 of its atom's shortest bond.", "A label such as Zr1 counts that element's sites, in the structure's order.", "The values with spin–orbit coupling rest on a further run, with no atom moved and the spins started along c. All the others leave it out.", "The polarisation is averaged over about 0.1 eV."], "caution": "Some of these results are doubtful; see the notes after them.", "values": {"magnetic_order": "ferromagnetic", "kind_of_order_is_decided_in_this_method": true, "net_moment_μB_per_formula_unit": 0.35, "magnetisation_T": 0.006, "site_moments_μB": {"Zr1": 0.31}, "spin_polarisation_at_fermi_level_percent": 10, "with_spin_orbit": {"sizes_of_spin_moments_μB": {"Zr": {"from": 0.0, "to": 0.15}}, "net_spin_moment_μB_per_formula_unit": 0.13}, "without_it_on_the_same_k_points": {"sizes_of_spin_moments_μB": {"Zr": {"from": 0.0, "to": 0.17}}, "net_spin_moment_μB_per_formula_unit": 0.15}, "list_of_orders": [{"order": "parallel spins (0.5 μB on Zr)", "energy_meV_per_magnetic_atom": 0}, {"order": "spins opposed in 2/3 of the Zr1–Zr1 pairs at 9.61 Å", "energy_meV_per_magnetic_atom": 14.4}, {"order": "spins opposed in half of the Zr1–Zr1 pairs at 9.61 Å", "energy_meV_per_magnetic_atom": 15.7}, {"order": "spins opposed in 1/3 of the Zr1–Zr1 pairs at 9.61 Å", "energy_meV_per_magnetic_atom": 16.3}]}, "structure": {"cell": {"a": 13.59}, "sites": [["Zr", "4a", 0, 0, 0], ["Zr", "32f", 0.3753, 0.3753, 0.3753], ["Ir", "4b", 0.5, 0.5, 0.5], ["Ir", "24e", 0.2793, 0, 0], ["In", "8c", 0.25, 0.25, 0.25], ["In", "48h", 0, 0.172, 0.172]], "relaxed_in": "r²SCAN", "starting_structure": "a guess, made by putting other elements into another crystal's structure, and relaxing or resizing it with learned potentials"}, "ground_state": {"method": "r²SCAN", "program": "dft", "energy_above_hull_meV_per_atom": 6}, "notes_on_the_results": {"notes": ["By their coarse meshes of k-points, the list's energies can be several meV off.", "DFT often gives a metal weak moments that the real one lacks, so this one's may not be real.", "This is the lowest state found from five collinear starts. The list's distances and energies, per magnetic atom, are from rougher runs with fewer k-points, on the structure relaxed from parallel spins. With the full k-points, and relaxed only where that promised a gain, the best other state lies 4.7 meV per magnetic atom higher. The list leaves out the state without moments, which lies at +19.5. The atoms that count as magnetic here are 1/9 of the Zr."]}}